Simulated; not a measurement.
{"property": "nucleation of a metal on a surface: a small cluster, flat against heaped", "metal": "Sb", "atoms": 3, "substrate": "bare TiC(100)", "series": ["Sb clusters on bare TiC(100), by the number of atoms", "Clusters of 3 atoms on bare TiC(100), by the metal", "Clusters of 3 Sb atoms, by the substrate"], "slab": "The slab was cut from the bulk crystal, with 4 atomic layers. The lowest 2 are held at the bulk's places. Its cell has 104 atoms. ", "method": "Plane-wave PAW DFT, with a dipole correction, a 3×3 k-mesh and 0.15 eV of Gaussian smearing, from which the energies are extrapolated to none. r²SCAN+rVV10 (cutoff 450 eV) chose the structures. RPBE (420 eV) and PBEsol (420 eV) relaxed those again wherever they give a value, with no wider search. All are on r²SCAN+rVV10's lattice. In the DFT code each final energy had a search for lower electronic states with collinear spins, which doesn't try every magnetic order. There is no spin–orbit, zero-point or thermal term, and no vibrations were calculated. The free atom is in each method's lowest state, which needn't be the real atom's.", "search": "The learned potentials PET-MAD-S v1.6.0 and PET-OMat-S v1.0.0 (with D3) and a third one relaxed 370 random, grown and altered starts, and any that split or came within 4.3 Å of its periodic image was dropped. r²SCAN+rVV10 at 450 eV on a 2×2 k-mesh shifted off Γ began to relax 10 of their low structures, and went on with 3, of which 3 had the full settings. A potential also chose some of the relaxations' steps, but every structure here ends on DFT's own forces (at most 0.06 eV/Å, or 0.08 in the other relaxed methods).", "definitions": "A cluster is heaped if an atom sits on top of others, or stands over 1.2 Å above one and clearly further from the slab, so an upright one counts. Any other is called flat, and can be tilted, puckered or even three-dimensional. Either may be a saddle. One under which a bond of the slab has parted counts apart, as reacted. Reactions, alloying and defects weren't searched for. But for their difference, the energies are of the lower of flat and heaped, and a positive binding is a gain.", "known_errors": "This method missed our own marks against measurements. In r²SCAN+rVV10, dimers' binding on metals had a median error of 47% (0.09 eV; always guessing the measured median gives 34%), too strong in 6 of 14, with the right sign in 10 of 11 changes over 0.1 eV. Lone atoms' binding, nearly all on metals, had a median error of 26% (0.53 eV; always guessing the measured median gives 15%), too strong in 21 of 26, with the right sign in 48 of 62 changes over 0.1 eV. Whether the flat cluster of six is the lower gave the observed wetting in 50 of 59 pairs, and wrongly said 'wets' in 9 and 'does not wet' in 0, while guessing that metals alone are wetted gets 50. No nitride, silica or passivated face was among these. A search of twice the effort from another seed, on 25 random pairs of this sort, ended over 0.1 eV lower for 8 of 129 structures and as much higher for 1 (by at most 1.2 eV, or 11% of that one's binding against free atoms). It found 6 forms that the first hadn't, and missed 3. With a denser mesh (and a metal one layer thicker) or a wider sheet, the binding per atom of 12 clusters of four against free atoms moved by at most 0.09 eV (2%). Heaped less flat moved by at most 0.11 eV (10% of its mean size), but for one case whose new search missed the lowest heap, by 2.0 eV.", "energies_eV": {"heaped less flat, for the whole cluster (positive if flat is lower)": {"r²SCAN+rVV10": 1.42, "RPBE": 1.1, "PBEsol": 1.49}, "binding per atom, against lone adatoms": {"r²SCAN+rVV10": 0.53, "RPBE": 0.49, "PBEsol": 0.5}, "binding of the last atom, against a lone adatom": {"r²SCAN+rVV10": 0.49, "RPBE": 0.45, "PBEsol": 0.48}, "binding per atom, against free atoms": {"r²SCAN+rVV10": 3.24, "RPBE": 2.51, "PBEsol": 3.54}}, "agreement_on_the_sign": {"heaped less flat, for the whole cluster (positive if flat is lower)": "all 3 methods agree", "binding per atom, against lone adatoms": "all 3 methods agree"}, "structures_in_r²SCAN+rVV10": {"surface_cell_ang": [[11.02, 0.0], [0.0, 11.02]], "flat": {"shape": "planar", "raised_atoms": 0, "distances_between_neighbours_ang": [2.99, 2.99], "each_atom's_nearest_in_the_slab_ang": ["C 2.15", "C 2.15", "C 2.15"], "heights_over_the_clean_slab's_highest_atom_but_H_ang": [2.1, 2.18, 2.1], "largest_move_of_a_slab_atom_but_H_ang": 0.08, "bader_charge_e": 0.42, "atoms'_Hirshfeld_moments_muB": [0.0, 0.0, 0.0], "moment_of_the_cell_muB": 0.0, "work_function_eV": 4.24, "binding_within_the_cluster_lifted_off_and_frozen_eV": 3.52, "binding_of_that_frozen_cluster_to_the_slab_eV": 6.2, "distance_to_its_periodic_image_ang": 6.7, "atoms_from_its_middle_ang": ["Sb 1.09 -2.04 -0.03", "Sb -1.31 -0.26 0.05", "Sb 0.22 2.30 -0.03"], "nearest_slab_atoms_ang": ["C 0.23 2.26 -2.17", "C 1.08 -2.00 -2.17", "C -1.47 -0.29 -2.09", "Ti 0.72 0.15 -2.19", "Ti -0.22 4.41 -2.23", "Ti 1.51 -4.15 -2.23", "Ti 3.24 -1.55 -2.22", "Ti -1.94 1.88 -2.22", "Ti -1.07 -2.47 -2.22", "Ti 2.40 2.68 -2.22", "Ti -3.62 -0.72 -2.23"]}, "heaped": {"shape": "planar", "raised_atoms": 1, "distances_between_neighbours_ang": [2.72, 2.72], "each_atom's_nearest_in_the_slab_ang": ["Ti 3.53", "C 2.17", "C 2.17"], "heights_over_the_clean_slab's_highest_atom_but_H_ang": [3.48, 2.15, 2.15], "largest_move_of_a_slab_atom_but_H_ang": 0.06, "bader_charge_e": 0.2, "atoms'_Hirshfeld_moments_muB": [0.0, 0.0, 0.0], "moment_of_the_cell_muB": 0.0, "work_function_eV": 4.47, "binding_within_the_cluster_lifted_off_and_frozen_eV": 3.92, "binding_of_that_frozen_cluster_to_the_slab_eV": 4.38, "distance_to_its_periodic_image_ang": 6.4, "atoms_from_its_middle_ang": ["Sb 0.00 0.00 0.89", "Sb -2.33 -0.46 -0.44", "Sb 2.33 0.46 -0.44"], "nearest_slab_atoms_ang": ["C -2.11 -0.42 -2.60", "C 2.11 0.42 -2.60", "Ti 4.28 0.86 -2.72", "Ti -4.28 -0.86 -2.72", "Ti -2.55 1.74 -2.69", "Ti 2.55 -1.74 -2.69", "Ti 1.69 2.59 -2.69", "Ti -1.69 -2.59 -2.69", "Ti 0.00 0.00 -2.64"]}}, "lone_adatom": {"binding_against_the_free_atom_eV": {"r²SCAN+rVV10": 2.71, "RPBE": 2.02, "PBEsol": 3.04}, "in_r²SCAN+rVV10": {"each_atom's_nearest_in_the_slab_ang": ["C 2.34, C 2.34, Ti 2.66, Ti 2.66"], "heights_over_the_clean_slab's_highest_atom_but_H_ang": [1.95], "largest_move_of_a_slab_atom_but_H_ang": 0.16, "bader_charge_e": 0.28, "atoms'_Hirshfeld_moments_muB": [0.0], "moment_of_the_cell_muB": 0.0, "work_function_eV": 4.36}}, "free_atom's_unpaired_electrons": {"r²SCAN+rVV10": 3.0, "RPBE": 3.0, "PBEsol": 3.0}, "clean_slab_in_r²SCAN+rVV10": {"work_function_eV": 4.5}, "other_runs": "Those of the lone adatom, the clean slab and the other references are in this pair's record of two atoms, and each smaller cluster's in its own.", "run_times": ["relaxations with a learned potential, and not DFT, 3 runs (107 atoms): 1 to 13 s each on one shared H100.", "search for a cluster's structures on the learned potential PET-MAD-S v1.6.0 (107 atoms): 524 s on 8 vCPUs (AMD EPYC).", "search for a cluster's structures on the learned potential PET-OMat-S v1.0.0 (107 atoms): 302 s on 8 vCPUs (AMD EPYC).", "r²SCAN+rVV10 points of a first look at a cluster, in the DFT code, 5 runs (107 atoms): 10 to 26 s each on one H100.", "r²SCAN+rVV10 points of a first look at a cluster (first steps chosen on PET-OMat-S v1.0.0, corrected to them), in the DFT code, 3 runs (107 atoms): 16 to 17 s each on one H100.", "r²SCAN+rVV10 points of a first look at a cluster (first steps chosen on PET-MAD-S v1.6.0, corrected to them), in the DFT code, 2 runs (107 atoms): 18 to 20 s each on one H100.", "r²SCAN+rVV10 points that relax a cluster, with the search for lower states (first steps chosen on PET-OMat-S v1.0.0, corrected to them), in the DFT code, 2 runs (107 atoms): 39 to 70 s each on one H100.", "r²SCAN+rVV10 points that relax a cluster, with the search for lower states, in the DFT code (107 atoms): 32 s on one H100.", "RPBE points that relax a cluster, with the search for lower states (first steps chosen on PET-OMat-S v1.0.0, corrected to them), in the DFT code (107 atoms): 27 s on one H100.", "PBEsol points that relax a cluster, with the search for lower states (first steps chosen on PET-OMat-S v1.0.0, corrected to them), in the DFT code (107 atoms): 25 s on one H100.", "r²SCAN+rVV10 single points of a cluster lifted off its slab, with the search for lower states, in the DFT code, 2 runs (3 atoms): 9 to 10 s each on one H100.", "RPBE points that relax a cluster, with the search for lower states, in the DFT code (107 atoms): 29 s on one H100.", "PBEsol points that relax a cluster, with the search for lower states, in the DFT code (107 atoms): 21 s on one H100."]}